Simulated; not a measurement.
{"material": "amorphous Al₅₂Si₂₆Ta₁₅Ti₇ oxide", "family": "silicate, aluminate and oxynitride glasses", "design": {"Al": 52, "Mg": 0, "Sr": 0, "La": 0, "Y": 0, "Sc": 0, "Ta": 15, "Ti": 7, "nitrogen": 0}, "nominal_atomic_percent": {"Al": 18.47, "Si": 9.24, "Ta": 5.33, "Ti": 2.49, "O": 64.48}, "method": "One small cell of this glass, which a learned potential quenched from the melt. r²SCAN in the DFT code relaxed the atoms without spin, in a cell whose volume the potential had set, and HSE06 was run on the result. A gap lies between a cell's highest filled and lowest empty levels at Γ, so tail and defect states count. The formation energy is from the elements' crystals and O₂ and N₂ molecules, with no correction. The quench is many orders of magnitude faster than any real melt's, and the glass has no hydrogen or pores, so a deposited film may be denser or lighter. This composition may crystallise or unmix when it is really melted.", "check_against_measurements": "None of these values has been checked against measurements.", "atoms_in_the_cell": {"Al": 14, "O": 49, "Si": 7, "Ta": 4, "Ti": 2}, "shows_crystalline_order": false, "formation_energy_ev_per_atom": -3.006, "r2scan_gap_ev": 3.926, "hse06_gap_ev": 5.246, "relaxation": {"converged": true, "steps": 10, "energy_change_ev": -0.146, "largest_force_left_ev_per_angstrom": 0.034}, "structure_from_the_learned_potential": {"cubic_cell_side_angstrom": 10.108, "positions_angstrom": {"Al": [[3.778, 6.138, 8.074], [5.685, 9.359, 5.196], [8.801, 2.135, 5.217], [4.369, 4.577, 0.837], [3.599, 0.838, 6.488], [7.151, 7.679, 3.608], [4.014, 4.083, 5.641], [9.167, 0.403, 0.315], [1.21, 4.198, 5.989], [2.686, 9.226, 3.967], [0.755, 0.156, 5.993], [9.37, 2.268, 7.952], [0.268, 0.805, 2.866], [9.778, 3.383, 0.873]], "O": [[9.458, 1.124, 6.518], [4.004, 9.872, 5.005], [4.315, 2.848, 1.142], [6.336, 0.192, 6.486], [9.781, 6.937, 8.109], [2.271, 8.845, 9.829], [7.872, 0.314, 1.452], [5.579, 1.997, 8.811], [2.486, 4.598, 4.666], [7.759, 4.192, 3.533], [8.674, 7.232, 4.301], [0.378, 5.851, 5.923], [8.71, 9.497, 9.071], [9.483, 1.985, 9.704], [1.967, 1.291, 6.403], [5.162, 4.058, 4.302], [5.959, 5.066, 0.527], [3.399, 5.399, 2.032], [0.372, 9.798, 1.374], [8.509, 4.549, 0.983], [7.092, 2.496, 5.275], [6.378, 1.956, 2.939], [1.127, 0.033, 4.208], [3.785, 9.806, 7.791], [1.411, 7.35, 1.808], [4.552, 2.377, 6.301], [0.513, 3.479, 7.641], [0.306, 5.365, 3.21], [2.757, 4.133, 7.005], [7.474, 5.428, 5.851], [7.778, 2.783, 7.622], [2.808, 9.538, 2.267], [1.062, 4.153, 0.11], [2.24, 6.681, 7.516], [0.213, 2.324, 2.12], [7.012, 6.559, 2.361], [3.576, 4.835, 9.316], [8.764, 0.982, 3.8], [2.702, 1.899, 9.249], [6.687, 9.464, 3.644], [6.819, 7.371, 7.454], [4.646, 9.836, 0.15], [0.686, 8.591, 6.407], [7.828, 6.865, 0.03], [2.635, 7.486, 4.227], [9.828, 3.557, 5.156], [5.987, 7.56, 5.05], [4.418, 7.496, 8.926], [4.884, 5.625, 6.661]], "Si": [[6.28, 6.414, 6.243], [6.486, 3.261, 3.952], [7.374, 0.693, 2.9], [7.34, 5.64, 1.057], [0.833, 7.101, 6.938], [3.794, 8.95, 9.153], [1.771, 8.824, 1.26]], "Ta": [[8.972, 5.371, 4.497], [2.101, 6.028, 3.167], [2.099, 3.581, 8.812], [8.23, 7.768, 8.635]], "Ti": [[6.283, 1.92, 7.095], [4.387, 1.543, 10.049]]}}, "structure_relaxed_by_dft": {"cubic_cell_side_angstrom": 10.108, "positions_angstrom": {"Al": [[3.762, 6.135, 8.064], [5.677, 9.368, 5.19], [8.818, 2.139, 5.23], [4.37, 4.528, 0.845], [3.602, 0.855, 6.491], [7.163, 7.676, 3.596], [3.996, 4.086, 5.629], [9.154, 0.375, 0.317], [1.224, 4.19, 5.994], [2.69, 9.214, 3.955], [0.771, 0.171, 6.004], [9.371, 2.295, 7.979], [0.295, 0.775, 2.873], [9.809, 3.35, 0.908]], "O": [[9.476, 1.142, 6.539], [3.996, 9.868, 5.005], [4.273, 2.8, 1.113], [6.328, 0.202, 6.479], [9.739, 6.923, 8.066], [2.251, 8.839, 9.814], [7.85, 0.351, 1.454], [5.505, 1.991, 8.766], [2.477, 4.584, 4.642], [7.769, 4.226, 3.548], [8.692, 7.252, 4.28], [0.397, 5.869, 5.897], [8.675, 9.463, 9.089], [9.526, 1.953, 9.716], [1.981, 1.325, 6.352], [5.182, 4.098, 4.308], [5.979, 4.983, 0.571], [3.441, 5.387, 2.049], [0.346, 9.766, 1.381], [8.527, 4.51, 1.007], [7.115, 2.528, 5.307], [6.399, 1.991, 2.976], [1.123, 0.002, 4.225], [3.762, 9.825, 7.796], [1.457, 7.32, 1.794], [4.561, 2.393, 6.276], [0.525, 3.502, 7.655], [0.298, 5.367, 3.185], [2.759, 4.188, 7.003], [7.481, 5.468, 5.838], [7.76, 2.763, 7.687], [2.764, 9.561, 2.26], [1.086, 4.14, 0.165], [2.218, 6.713, 7.549], [0.214, 2.302, 2.165], [7.022, 6.567, 2.336], [3.589, 4.833, 9.314], [8.77, 0.971, 3.82], [2.654, 1.911, 9.189], [6.684, 9.47, 3.628], [6.807, 7.436, 7.425], [4.609, 9.83, 0.154], [0.702, 8.609, 6.424], [7.823, 6.794, 0.004], [2.667, 7.469, 4.194], [9.839, 3.559, 5.158], [5.986, 7.568, 5.029], [4.414, 7.491, 8.92], [4.888, 5.66, 6.662]], "Si": [[6.285, 6.431, 6.241], [6.503, 3.292, 3.995], [7.382, 0.714, 2.914], [7.346, 5.593, 1.075], [0.825, 7.106, 6.931], [3.783, 8.946, 9.149], [1.763, 8.803, 1.247]], "Ta": [[9.006, 5.393, 4.471], [2.121, 6.013, 3.147], [2.104, 3.617, 8.84], [8.206, 7.738, 8.639]], "Ti": [[6.277, 1.929, 7.106], [4.331, 1.52, 9.999]]}}, "run_times": ["a learned potential's quench at 7 K/ps in LAMMPS, 4 melts to a run, 4 runs (397 to 403 atoms): 2,695 to 2,879 s each on 4 vCPUs (Intel Xeon).", "a learned potential's quench of 6 small cells in LAMMPS (76 atoms): 189 s on 4 vCPUs (AMD EPYC).", "r²SCAN relaxation, 6 runs (76 to 82 atoms): 29 to 122 s each on 16 vCPUs (AMD EPYC, Intel Xeon).", "r²SCAN single point, 6 runs (76 to 82 atoms): 7 to 14 s each on 16 vCPUs (AMD EPYC, Intel Xeon).", "HSE06 single point, 6 runs (76 to 82 atoms): 14 to 43 s each on 16 vCPUs (AMD EPYC, Intel Xeon)."]}